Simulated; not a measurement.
{"series": "Paramagnetic defects on a site of Ge in rutile GeO₂, at the charge 0", "what_changes": "what is there (a small v is a vacancy)", "about": "These values are gathered from the members' own records, and the series may have further members that aren't given here. A pair of members is compared in the methods that have both. The methods disagree on it if two put it in opposite orders, each by more than any stated margin, and it's otherwise too close to tell if one is within that margin. Signs are counted likewise. A percentage is null where the mean size is within the margin. Agreement between methods doesn't show that they're right.", "quantities": [{"quantity": "the principal hyperfine coupling of ⁷³Ge, for the shell and along the axis where it's largest in HSE06, in MHz", "methods_and_checks": ["These are calculated by DFT in VASP, in HSE06, a dielectric-dependent PBE0, r²SCAN and PBEsol, all at HSE06's static structure, with no spin–orbit coupling. Even in the hybrids, a small isotropic part can be off by tens of per cent or more for that reason, as each record's tests on radicals show. Each cell has one k-point. For the same spin density a coupling goes as 1/S. Against measured couplings, HSE06's median error in size was 7% for nuclei other than transition-metal guests' own, which passed our check, and 39% for those, which missed it: d³ and d⁵ ions were too small, and the d⁷ and d⁸ ions of Co, Ni and Cu too large."], "members": [{"member": "Ag_Ge, S = 1/2", "HSE06": 2.23, "DD-PBE0": 2.22, "r²SCAN": 2.31, "PBEsol": 1.89}, {"member": "Al_Ge, S = 1/2", "HSE06": 7.19, "DD-PBE0": 7.09, "r²SCAN": 7.6, "PBEsol": 6.25}, {"member": "As_Ge, S = 1/2", "note": "never the lowest charge", "HSE06": -18.8, "DD-PBE0": -18.7, "r²SCAN": -25.8, "PBEsol": -30.0}, {"member": "Au_Ge, S = 1/2", "HSE06": -5.31, "DD-PBE0": -5.3, "r²SCAN": -9.31, "PBEsol": -15.4}, {"member": "Cd_Ge, S = 1", "HSE06": 7.36, "DD-PBE0": 7.33, "r²SCAN": 6.45}, {"member": "Co_Ge, S = 1/2", "HSE06": -1.02, "DD-PBE0": -1.01, "r²SCAN": -0.27, "PBEsol": 0.62}, {"member": "Cr_Ge, S = 1", "note": "a core term was replaced from the other methods", "HSE06": -10.8, "DD-PBE0": -10.8, "r²SCAN": -13.8, "PBEsol": -16.5}, {"member": "Cu_Ge, S = 3/2", "note": "the PAW file's error in its metal's a is large", "HSE06": 4.44, "DD-PBE0": 4.39, "r²SCAN": 5.18, "PBEsol": 4.54}, {"member": "Fe_Ge, S = 1", "HSE06": 1.4, "DD-PBE0": 1.37, "r²SCAN": 3.88, "PBEsol": 4.72}, {"member": "Ga_Ge, S = 1/2", "HSE06": 7.48, "DD-PBE0": 7.37, "r²SCAN": 7.57, "PBEsol": 6.13}, {"member": "Hg_Ge, S = 1", "HSE06": 6.32, "DD-PBE0": 6.3, "r²SCAN": 5.83, "PBEsol": 4.59}, {"member": "Ir_Ge, S = 1/2", "note": "the PAW file's error in its metal's a is large", "HSE06": 2.43, "DD-PBE0": 2.42, "r²SCAN": 3.29, "PBEsol": 3.27}, {"member": "Mn_Ge, S = 3/2", "HSE06": -6.04, "DD-PBE0": -6.04, "r²SCAN": -6.78, "PBEsol": -7.75}, {"member": "Mo_Ge, S = 1", "HSE06": -20.9, "DD-PBE0": -20.9, "r²SCAN": -24.9, "PBEsol": -28.8}, {"member": "Nb_Ge, S = 1/2", "note": "the PAW file's error in its metal's a is large", "HSE06": -60.6, "DD-PBE0": -60.5, "r²SCAN": -73.6, "PBEsol": -80.0}, {"member": "Os_Ge, S = 1", "note": "the PAW file's error in its metal's a is large", "HSE06": 4.38, "DD-PBE0": 4.36, "r²SCAN": 5.6, "PBEsol": 6.42}, {"member": "Rh_Ge, S = 1/2", "HSE06": 2.07, "DD-PBE0": 2.05, "r²SCAN": 3.28, "PBEsol": 3.01}, {"member": "Ru_Ge, S = 1", "HSE06": 3.23, "DD-PBE0": 3.2, "r²SCAN": 4.87, "PBEsol": 4.75}, {"member": "Sc_Ge, S = 1/2", "HSE06": 7.47, "DD-PBE0": 7.36, "r²SCAN": 7.31, "PBEsol": 5.95}, {"member": "Ta_Ge, S = 1/2", "note": "the PAW file's error in its metal's a is large", "HSE06": -88.9, "DD-PBE0": -88.9, "r²SCAN": -108.0, "PBEsol": -103.0}, {"member": "Tc_Ge, S = 3/2", "HSE06": -10.6, "DD-PBE0": -10.7, "r²SCAN": -12.1, "PBEsol": -13.8}, {"member": "V_Ge, S = 1/2", "HSE06": -26.9, "DD-PBE0": -27.0, "r²SCAN": -37.1, "PBEsol": -47.4}, {"member": "W_Ge, S = 1", "note": "the PAW file's error in its metal's a is large", "HSE06": -29.2, "DD-PBE0": -29.2, "r²SCAN": -33.9, "PBEsol": -39.6}, {"member": "Y_Ge, S = 1/2", "HSE06": 7.66, "DD-PBE0": 7.55, "r²SCAN": 7.44, "PBEsol": 6.2}, {"member": "Zn_Ge, S = 1", "note": "In r²SCAN and PBEsol its spin has another shape than in HSE06, and is probably another state's.", "HSE06": 3.9, "DD-PBE0": 3.85, "r²SCAN": 6.04, "PBEsol": 4.77}, {"member": "v_Ge, S = 1", "note": "another state is close; perhaps not the lowest state", "HSE06": 6.46, "DD-PBE0": 6.47, "r²SCAN": 6.22, "PBEsol": 4.89}]}, {"quantity": "the principal hyperfine coupling of ¹⁷O, for the shell and along the axis where it's largest in HSE06, in MHz", "methods_and_checks": ["These are calculated by DFT in VASP, in HSE06, a dielectric-dependent PBE0, r²SCAN and PBEsol, all at HSE06's static structure, with no spin–orbit coupling. Even in the hybrids, a small isotropic part can be off by tens of per cent or more for that reason, as each record's tests on radicals show. Each cell has one k-point. For the same spin density a coupling goes as 1/S. Against measured couplings, HSE06's median error in size was 7% for nuclei other than transition-metal guests' own, which passed our check, and 39% for those, which missed it: d³ and d⁵ ions were too small, and the d⁷ and d⁸ ions of Co, Ni and Cu too large."], "members": [{"member": "Ag_Ge, S = 1/2", "HSE06": -175.0, "DD-PBE0": -175.0, "r²SCAN": -177.0, "PBEsol": -159.0}, {"member": "Al_Ge, S = 1/2", "HSE06": -295.0, "DD-PBE0": -296.0, "r²SCAN": -192.0, "PBEsol": -110.0}, {"member": "As_Ge, S = 1/2", "note": "never the lowest charge", "HSE06": -140.0, "DD-PBE0": -141.0, "r²SCAN": -137.0, "PBEsol": -116.0}, {"member": "Au_Ge, S = 1/2", "HSE06": -210.0, "DD-PBE0": -210.0, "r²SCAN": -215.0, "PBEsol": -201.0}, {"member": "Cd_Ge, S = 1", "HSE06": -67.2, "DD-PBE0": -67.2, "r²SCAN": -66.8}, {"member": "Co_Ge, S = 1/2", "HSE06": -23.3, "DD-PBE0": -23.1, "r²SCAN": -27.0, "PBEsol": -23.6}, {"member": "Cr_Ge, S = 1", "note": "a core term was replaced from the other methods", "HSE06": 9.82, "DD-PBE0": 9.67, "r²SCAN": 9.33, "PBEsol": 8.1}, {"member": "Cu_Ge, S = 3/2", "note": "the PAW file's error in its metal's a is large", "HSE06": -111.0, "DD-PBE0": -111.0, "r²SCAN": -72.3, "PBEsol": -39.8}, {"member": "Fe_Ge, S = 1", "HSE06": -12.9, "DD-PBE0": -12.9, "r²SCAN": -16.0, "PBEsol": -16.1}, {"member": "Ga_Ge, S = 1/2", "HSE06": -301.0, "DD-PBE0": -301.0, "r²SCAN": -196.0, "PBEsol": -112.0}, {"member": "Hg_Ge, S = 1", "HSE06": -80.6, "DD-PBE0": -80.6, "r²SCAN": -82.0, "PBEsol": -71.8}, {"member": "Ir_Ge, S = 1/2", "note": "the PAW file's error in its metal's a is large", "HSE06": -36.5, "DD-PBE0": -36.3, "r²SCAN": -42.6, "PBEsol": -34.1}, {"member": "Mn_Ge, S = 3/2", "HSE06": 7.21, "DD-PBE0": 7.16, "r²SCAN": 4.42, "PBEsol": 5.48}, {"member": "Mo_Ge, S = 1", "HSE06": 7.99, "DD-PBE0": 7.86, "r²SCAN": 6.04, "PBEsol": 7.23}, {"member": "Nb_Ge, S = 1/2", "note": "the PAW file's error in its metal's a is large", "HSE06": 9.43, "DD-PBE0": 9.24, "r²SCAN": 5.69, "PBEsol": 8.77}, {"member": "Os_Ge, S = 1", "note": "the PAW file's error in its metal's a is large", "HSE06": -16.6, "DD-PBE0": -16.5, "r²SCAN": -19.9, "PBEsol": -16.8}, {"member": "Rh_Ge, S = 1/2", "HSE06": -38.3, "DD-PBE0": -38.1, "r²SCAN": -43.0, "PBEsol": -34.3}, {"member": "Ru_Ge, S = 1", "HSE06": -17.7, "DD-PBE0": -17.6, "r²SCAN": -21.1, "PBEsol": -18.3}, {"member": "Sc_Ge, S = 1/2", "HSE06": -290.0, "DD-PBE0": -291.0, "r²SCAN": -192.0, "PBEsol": -109.0}, {"member": "Ta_Ge, S = 1/2", "note": "the PAW file's error in its metal's a is large", "HSE06": 8.16, "DD-PBE0": 7.94, "r²SCAN": 3.47, "PBEsol": -0.52}, {"member": "Tc_Ge, S = 3/2", "HSE06": -7.08, "DD-PBE0": -7.08, "r²SCAN": -10.3, "PBEsol": -7.45}, {"member": "V_Ge, S = 1/2", "HSE06": 11.6, "DD-PBE0": 11.5, "r²SCAN": 10.7, "PBEsol": 10.9}, {"member": "W_Ge, S = 1", "note": "the PAW file's error in its metal's a is large", "HSE06": 8.14, "DD-PBE0": 7.97, "r²SCAN": 5.23, "PBEsol": 4.76}, {"member": "Y_Ge, S = 1/2", "HSE06": -293.0, "DD-PBE0": -293.0, "r²SCAN": -210.0, "PBEsol": -118.0}, {"member": "Zn_Ge, S = 1", "note": "In r²SCAN and PBEsol its spin has another shape than in HSE06, and is probably another state's.", "HSE06": -155.0, "DD-PBE0": -156.0, "PBEsol": -16.6}, {"member": "v_Ge, S = 1", "note": "another state is close; perhaps not the lowest state", "HSE06": -115.0, "DD-PBE0": -115.0, "PBEsol": -77.4}]}]}